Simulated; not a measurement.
{"material": "P4₂/n Zr₃Si(100) on I-42d MgGeP₂(100)", "family": "metals on semiconductors and insulators", "design": {"substrate": "MgGeP2", "film": "Zr3Si", "fit": 1}, "method": "One abrupt interface between two stoichiometric slabs in vacuum, at 0 K, with the film strained to the substrate. Indices are on the axes of each space group's standard setting. Each crystal was relaxed beforehand in r²SCAN+rVV10 in VASP. The learned potential PET-MAD ranked its faces and endings, and with D3 chose the arrangement, and but for magnetic metals and some other magnets set the film's thinning and inner displacements and each slab's far face, which DFT holds as they are. r²SCAN+rVV10 in our DFT code (PAW, 480 eV, dipole correction) relaxed up to 6 Å on each side of the interface, and the same atoms of each slab alone, for up to three pairs of endings. The values are those of the pair with the highest work of separation less the cost of its two cuts, which is the potential's less what the bare slabs gain in DFT. Band edges are those of the unstrained bulk crystals in HSE06, plus any spin–orbit shift from r²SCAN in VASP, lined up by the atoms' potentials in each slab's middle, and followed to the interface along any field there.", "check_against_measurements": {"summary": "The barriers were compared with published measurements on 249 pairs, whatever face was measured and with a pair's two barriers related by its measured gap, and were 0.45 eV off for electrons and 0.53 for holes (root mean square), with the largest misses on wide gaps. Their differences between two substrates under one metal beat predicting none, though for electrons only narrowly without the gaps of over 5 eV, but those between two metals on one substrate didn't: they were 0.44 eV off against 0.38, though 70% of those measured at 0.2 eV or more had the right sign. The works were compared with those of 62 pairs, mostly from liquid drops on ceramics or glass and then raised by 28% (the median by which the solid metals' calculated surface energies exceed their liquids' measured surface tensions), and were 0.76 J/m² too high on average, most of all on nitrides, SiC and diamond, and their differences were worse than predicting none (1.04 against 0.54 J/m²). The dipole is unchecked. Where two metals' barriers were calculated to differ by 0.65 eV or more, the measured difference was typically a third of that, so a ranking of metals is the calculation's, and may not hold in real contacts. The 25 electron barriers that were calculated at 0.6 eV or less, with 1.5 eV or more for holes, were 0.5 eV too low on average. About a fifth of the library was added after this comparison: most of its magnets, ordered alloys and semimetals, every crystal of over 24 atoms, and those with Pr, Nd or a noble gas. Eleven electron barriers with those metals, seven of them Cr's, were then 0.77 eV off, or 0.43 without Cr on BN, which was 2.2 eV too low. Three more were stopped unfinished.", "properties": {"electron barrier": {"bar": "missed, with an error in a change of substrate of 0.63 eV, against a bar of 0.40 and 1.31 for predicting no change", "least_change_taken_as_resolved": "0.65 eV"}, "hole barrier": {"bar": "missed, with an error in a change of substrate of 0.80 eV, against a bar of 0.40 and 1.71 for predicting no change", "least_change_taken_as_resolved": "0.8 eV"}}, "failed": {"a barrier's change between two metals on one substrate": "an error of 0.44 eV, against a bar of 0.40 and 0.38 for predicting no change", "work of separation": "an error in a change of 1.04 J/m², against a bar of 0.45 and 0.54 for predicting no change"}}, "warnings": ["Only those faces of Zr₃Si that have small cells were tried, so it may have one of lower energy.", "Nothing tests how far the two crystals would react in time, or whether this interface could be grown. Other faces, endings or oxygen contents can give very different values."], "caution": "Some of these results are doubtful; see the notes after them.", "substrate": {"formula": "MgGeP2", "space_group": "I-42d", "lattice_lengths_A": [5.746, 5.746, 10.588], "face": "(100)", "cells_in_the_ending": 1, "outer_planes_before_relaxing": "P₂, Mg₂Ge₂ at 1.6 Å, P₃ at 3.0 Å (the cut goes through a plane of P₃, and leaves it partly filled, with P₂)", "on_the_relaxed_bare_face": "each element's outermost atom lies at a depth of 0.0 Å for P, 1.3 Å for Ge and 1.6 Å for Mg", "hse06_gap_eV": 2.09, "r2scan_rvv10_gap_without_spin_orbit_coupling_eV": 1.67, "spin_orbit_coupling_included": true, "bare_ionisation_energy_eV": 6.01, "bare_electron_affinity_eV": 3.92}, "film": {"formula": "Zr3Si", "space_group": "P4_2/n", "lattice_lengths_A": [11.0, 11.0, 5.432], "face": "(100)", "cells_in_the_ending": 1, "outer_planes_before_relaxing": "Zr₂, Zr at 0.6 Å, ZrSi at 1.2 Å, Zr at 1.5 Å", "on_the_relaxed_bare_face": "each element's outermost atom lies at a depth of 0.0 Å for Zr and 1.1 Å for Si", "note": "The lattice lengths are the unstrained crystal's, and the bare levels the strained film's.", "bare_work_function_eV": 3.44}, "fit": "2 cells of Zr₃Si(100) on 2 of MgGeP₂(100), with [001] along [001], in 121.7 Å² and 208 atoms; the film is strained by +4.5% and −2.5% in the plane and −0.8% along its normal", "values": {"electron_barrier_eV": 1.18, "hole_barrier_eV": 0.91, "work_of_separation_J_per_m2": 3.24, "shortest_distance_across_A": 2.48, "interface_dipole_eV": -1.66}, "standard_errors": {}, "definitions": {"electron_barrier_eV": "The substrate's conduction edge less the Fermi level.", "hole_barrier_eV": "The Fermi level less the substrate's valence edge.", "work_of_separation_J_per_m2": "The energy to part the interface into two relaxed slabs, with the film still strained.", "shortest_distance_across_A": "The shortest distance between an atom of the substrate and one of the film.", "interface_dipole_eV": "How far joining raises the film's levels against the substrate's, from where a common vacuum level puts them."}, "search": ["the learned potential PET-MAD, with D3's dispersion, relaxed 120 placings of 6 pairs of endings, and has a work of separation of 3.39 J/m² for this one", "MgGeP₂ ends, before relaxing and in one cell of its face, in P₂, Mg₂Ge₂ at 1.6 Å, P₃ at 3.0 Å (the cut goes through a plane of P₃, and leaves it partly filled, with P₂)", "Zr₃Si ends, before relaxing and in one cell of its face, in Zr₂, Zr at 0.6 Å, ZrSi at 1.2 Å, Zr at 1.5 Å"], "other_endings": ["in the same DFT with Zr₃Si ending in ZrSi, Zr₂ at 0.7 Å, Zr at 1.2 Å, ZrSi at 1.8 Å, which ranks 0.24 J/m² behind: electron barrier 1.02 eV, hole barrier 1.06 eV, dipole −1.41 eV and work of separation 3.00 J/m², with a bare work function of 3.53 eV for Zr₃Si and Si–P nearest across (its joined cell's furthest atom, of P, moved 1.80 Å; less sure, for states deep in a bare slab's gap, a rearranged joined cell, a rearranged bare slab and the start of a reaction or of mixing)", "in the same DFT with MgGeP₂ ending in P₂, Mg₂Ge₂ at 1.4 Å, P₃ at 2.8 Å (the cut goes through a plane of P₄, and leaves it partly filled, with P₂), which ranks 0.38 J/m² behind: electron barrier 0.77 eV, hole barrier 1.32 eV, dipole −0.98 eV and work of separation 2.80 J/m², with a bare ionisation energy of 5.74 eV for MgGeP₂ and Si–P nearest across (its joined cell's furthest atom, of Mg, moved 1.97 Å; less sure, for a rearranged joined cell and the start of a reaction or of mixing)"], "bonding": "shortest distance across 2.48 Å (Zr–P, the film's atom first); contacts within 1.17 times their covalent radii and 0.7 Å of both atoms' shortest: Zr–P 20.5 per nm² at 2.48–3.17 Å, Si–P 0.8 per nm² at 2.53 Å, Zr–Ge 12.3 per nm² at 2.65–3.16 Å, Si–Mg 0.8 per nm² at 2.88 Å, Zr–Mg 4.1 per nm² at 3.03–3.32 Å", "structure": {"cell_A": [[0.0, 10.588, 0.0], [-11.491, 0.0, 0.0], [0.0, 0.0, 50.4]], "symbols": "P P Mg Mg Ge Ge P P P P Mg Mg Ge Ge P P P P Mg Mg Ge Ge P P P P Mg Mg Ge Ge P P P P Mg Mg Ge Ge P P P P Mg Mg Ge Ge P P P P Mg Mg Ge Ge P P P P Mg Mg Ge Ge P P P P Mg Mg Ge Ge P P P P Mg Mg Ge Ge P P P P Mg Mg Ge Ge P P P P Mg Mg Ge Ge P P P P Mg Mg Ge Ge P P P P Mg Mg Ge Ge P P Si Zr Zr Si Zr Zr Zr Zr Si Zr Zr Si Zr Zr Zr Zr Si Zr Zr Si Zr Zr Zr Zr Si Zr Zr Si Zr Zr Zr Zr Si Zr Zr Si Zr Zr Zr Zr Si Zr Zr Si Zr Zr Zr Zr Si Zr Zr Si Zr Zr Zr Zr Si Zr Zr Si Zr Zr Zr Zr Si Zr Zr Si Zr Zr Zr Zr Si Zr Zr Si Zr Zr Zr Zr Si Zr Zr Si Zr Zr Zr Zr Si Zr Zr Si Zr Zr Zr Zr", "substrate_atoms": 112, "positions_from_the_learned_potential_A": [[-4.98, 8.49, 7.31], [-0.75, 6.99, 7.52], [-11.21, 10.15, 9.07], [-2.98, 7.8, 8.73], [-0.24, 5.59, 9.2], [-3.34, 3.18, 9.0], [-1.41, 3.84, 10.12], [-4.05, 1.32, 10.27], [-4.38, 6.55, 10.52], [-1.53, 9.19, 10.52], [-2.78, 5.18, 11.87], [-11.45, 2.58, 11.8], [-2.86, 10.59, 11.82], [-11.48, 7.94, 11.83], [-4.31, 9.26, 13.1], [-1.26, 6.62, 13.27], [-1.61, 1.32, 13.27], [-4.31, 3.97, 13.44], [0.0, 0.0, 14.71], [-2.87, 7.94, 14.71], [0.0, 5.29, 14.71], [-2.87, 2.65, 14.71], [-1.44, 3.97, 15.97], [-4.14, 1.32, 16.14], [-4.48, 6.62, 16.14], [-1.44, 9.26, 16.31], [-2.87, 5.29, 17.58], [0.0, 2.65, 17.58], [-2.87, 0.0, 17.58], [0.0, 7.94, 17.58], [-4.31, 9.26, 18.84], [-1.26, 6.62, 19.01], [-1.61, 1.32, 19.01], [-4.31, 3.97, 19.19], [0.0, 0.0, 20.45], [-2.87, 7.94, 20.45], [0.0, 5.29, 20.45], [-2.87, 2.65, 20.45], [-1.44, 3.97, 21.71], [-4.14, 1.32, 21.89], [-4.48, 6.62, 21.89], [-1.45, 9.23, 21.93], [-3.16, 4.97, 23.36], [-11.23, 2.91, 23.42], [-2.67, 0.11, 23.2], [-0.14, 7.85, 23.21], [-4.45, 9.78, 24.53], [-1.41, 6.42, 24.5], [-1.51, 1.6, 24.54], [-4.72, 3.64, 25.2], [-3.5, 1.47, 25.86], [-2.58, 8.34, 25.39], [-6.71, 4.58, 25.83], [-2.09, 3.55, 27.21], [-4.15, 6.91, 26.69], [-2.06, 9.66, 27.5], [-10.72, 8.49, 7.31], [-6.49, 6.99, 7.52], [-5.46, 10.15, 9.07], [-8.72, 7.8, 8.73], [-5.99, 5.59, 9.2], [-9.09, 3.18, 9.0], [-7.16, 3.84, 10.12], [-9.8, 1.32, 10.27], [-10.12, 6.55, 10.52], [-7.27, 9.19, 10.52], [-8.52, 5.18, 11.87], [-5.71, 2.58, 11.8], [-8.61, 10.59, 11.82], [-5.73, 7.94, 11.83], [-10.06, 9.26, 13.1], [-7.01, 6.62, 13.27], [-7.36, 1.32, 13.27], [-10.06, 3.97, 13.44], [-5.75, 0.0, 14.71], [-8.62, 7.94, 14.71], [-5.75, 5.29, 14.71], [-8.62, 2.65, 14.71], [-7.18, 3.97, 15.97], [-9.88, 1.32, 16.14], [-10.23, 6.62, 16.14], [-7.18, 9.26, 16.31], [-8.62, 5.29, 17.58], [-5.75, 2.65, 17.58], [-8.62, 0.0, 17.58], [-5.75, 7.94, 17.58], [-10.06, 9.26, 18.84], [-7.01, 6.62, 19.01], [-7.36, 1.32, 19.01], [-10.06, 3.97, 19.19], [-5.75, 0.0, 20.45], [-8.62, 7.94, 20.45], [-5.75, 5.29, 20.45], [-8.62, 2.65, 20.45], [-7.18, 3.97, 21.71], [-9.88, 1.32, 21.89], [-10.23, 6.62, 21.89], [-7.25, 9.33, 22.11], [-8.7, 5.17, 23.46], [-5.93, 2.42, 23.33], [-8.7, 0.05, 23.42], [-5.7, 8.07, 23.29], [-10.45, 9.39, 24.52], [-6.95, 6.61, 24.67], [-7.99, 1.82, 24.82], [-10.06, 4.36, 25.72], [-0.12, 0.32, 26.17], [-8.72, 8.08, 25.46], [-0.29, 5.8, 26.52], [-9.01, 1.61, 27.02], [-9.09, 7.06, 27.69], [-6.93, 9.7, 26.28], [-7.84, 8.41, 43.09], [-7.04, 0.41, 43.04], [-3.86, 0.37, 42.49], [-3.03, 8.21, 42.44], [-10.02, 9.59, 41.91], [-0.65, 1.72, 41.6], [-5.62, 8.47, 41.52], [-8.61, 1.73, 40.84], [-5.85, 0.58, 40.65], [-1.66, 9.71, 40.59], [-3.32, 7.1, 39.81], [-10.67, 0.34, 39.68], [-7.93, 9.73, 39.52], [-10.84, 8.33, 38.96], [-4.42, 9.85, 38.62], [-6.59, 7.22, 38.32], [-1.98, 8.6, 37.92], [-1.18, 0.62, 37.77], [-9.57, 0.62, 37.15], [-8.76, 8.61, 37.0], [-4.15, 7.25, 36.58], [-6.33, 9.88, 36.3], [-11.42, 8.31, 35.97], [-2.86, 9.78, 35.49], [-0.11, 0.33, 35.21], [-7.4, 7.13, 35.1], [-9.08, 9.71, 34.37], [-4.88, 0.63, 34.25], [-2.14, 1.77, 33.98], [-5.06, 8.53, 33.5], [-10.16, 1.66, 33.17], [-0.85, 9.58, 32.89], [-7.7, 8.24, 32.49], [-6.93, 0.34, 32.22], [-3.89, 0.37, 31.65], [-3.04, 8.25, 31.58], [-9.87, 9.65, 31.15], [-0.52, 1.83, 30.86], [-5.69, 8.46, 30.46], [-8.54, 1.79, 29.86], [-5.88, 0.54, 29.55], [-1.51, 9.85, 29.97], [-3.07, 7.35, 28.92], [-10.63, 0.34, 28.82], [-8.12, 9.65, 28.48], [-11.32, 8.2, 28.07], [-4.66, 9.59, 27.4], [-6.55, 7.12, 27.34], [-7.84, 3.12, 43.09], [-7.04, 5.71, 43.04], [-3.86, 5.66, 42.49], [-3.03, 2.92, 42.44], [-10.02, 4.3, 41.91], [-0.65, 7.02, 41.6], [-5.62, 3.17, 41.52], [-8.61, 7.03, 40.84], [-5.85, 5.87, 40.65], [-1.66, 4.41, 40.59], [-3.32, 1.8, 39.81], [-10.67, 5.63, 39.68], [-7.93, 4.43, 39.52], [-10.84, 3.03, 38.96], [-4.42, 4.55, 38.62], [-6.59, 1.93, 38.32], [-1.98, 3.31, 37.92], [-1.18, 5.92, 37.77], [-9.57, 5.91, 37.15], [-8.76, 3.32, 37.0], [-4.15, 1.96, 36.58], [-6.33, 4.58, 36.3], [-11.42, 3.02, 35.97], [-2.86, 4.49, 35.49], [-0.11, 5.62, 35.21], [-7.4, 1.84, 35.1], [-9.08, 4.41, 34.37], [-4.88, 5.93, 34.25], [-2.14, 7.06, 33.98], [-5.06, 3.23, 33.5], [-10.16, 6.96, 33.17], [-0.85, 4.29, 32.89], [-7.71, 2.93, 32.41], [-6.89, 5.62, 32.36], [-3.87, 5.65, 31.61], [-3.04, 2.96, 31.47], [-9.84, 4.27, 31.14], [-0.51, 7.04, 30.96], [-5.71, 3.14, 30.41], [-8.62, 7.01, 30.21], [-6.0, 5.81, 29.72], [-1.65, 4.57, 29.69], [-3.22, 1.68, 28.89], [-10.62, 5.59, 28.99], [-8.19, 4.43, 28.06], [-11.05, 3.11, 27.82], [-4.52, 4.59, 27.69], [-6.3, 1.73, 27.01]], "relaxed_positions_A": [[-4.98, 8.49, 7.31], [-0.75, 6.99, 7.52], [-11.21, 10.15, 9.07], [-2.98, 7.8, 8.73], [-0.24, 5.59, 9.2], [-3.34, 3.18, 9.0], [-1.41, 3.84, 10.12], [-4.05, 1.32, 10.27], [-4.38, 6.55, 10.52], [-1.53, 9.19, 10.52], [-2.78, 5.18, 11.87], [-11.45, 2.58, 11.8], [-2.86, 10.59, 11.82], [-11.48, 7.94, 11.83], [-4.31, 9.26, 13.1], [-1.26, 6.62, 13.27], [-1.61, 1.32, 13.27], [-4.31, 3.97, 13.44], [0.0, 0.0, 14.71], [-2.87, 7.94, 14.71], [0.0, 5.29, 14.71], [-2.87, 2.65, 14.71], [-1.44, 3.97, 15.97], [-4.14, 1.32, 16.14], [-4.48, 6.62, 16.14], [-1.44, 9.26, 16.31], [-2.87, 5.29, 17.58], [0.0, 2.65, 17.58], [-2.87, 0.0, 17.58], [0.0, 7.94, 17.58], [-4.31, 9.26, 18.84], [-1.26, 6.62, 19.01], [-1.61, 1.32, 19.01], [-4.31, 3.97, 19.19], [0.0, 0.0, 20.45], [-2.87, 7.94, 20.45], [0.0, 5.29, 20.45], [-2.87, 2.65, 20.45], [-1.44, 3.97, 21.71], [-4.14, 1.32, 21.89], [-4.48, 6.62, 21.89], [-1.45, 9.22, 21.91], [-3.19, 4.95, 23.35], [-11.25, 2.9, 23.43], [-2.67, 0.09, 23.18], [-0.14, 7.84, 23.2], [-4.36, 9.69, 24.53], [-1.39, 6.35, 24.44], [-1.53, 1.56, 24.54], [-4.72, 3.68, 25.2], [-3.51, 1.52, 25.87], [-2.5, 8.27, 25.44], [-6.69, 4.61, 25.89], [-2.04, 3.65, 27.17], [-4.15, 6.92, 26.71], [-2.05, 9.66, 27.52], [-10.72, 8.49, 7.31], [-6.49, 6.99, 7.52], [-5.46, 10.15, 9.07], [-8.72, 7.8, 8.73], [-5.99, 5.59, 9.2], [-9.09, 3.18, 9.0], [-7.16, 3.84, 10.12], [-9.8, 1.32, 10.27], [-10.12, 6.55, 10.52], [-7.27, 9.19, 10.52], [-8.52, 5.18, 11.87], [-5.71, 2.58, 11.8], [-8.61, 10.59, 11.82], [-5.73, 7.94, 11.83], [-10.06, 9.26, 13.1], [-7.01, 6.62, 13.27], [-7.36, 1.32, 13.27], [-10.06, 3.97, 13.44], [-5.75, 0.0, 14.71], [-8.62, 7.94, 14.71], [-5.75, 5.29, 14.71], [-8.62, 2.65, 14.71], [-7.18, 3.97, 15.97], [-9.88, 1.32, 16.14], [-10.23, 6.62, 16.14], [-7.18, 9.26, 16.31], [-8.62, 5.29, 17.58], [-5.75, 2.65, 17.58], [-8.62, 0.0, 17.58], [-5.75, 7.94, 17.58], [-10.06, 9.26, 18.84], [-7.01, 6.62, 19.01], [-7.36, 1.32, 19.01], [-10.06, 3.97, 19.19], [-5.75, 0.0, 20.45], [-8.62, 7.94, 20.45], [-5.75, 5.29, 20.45], [-8.62, 2.65, 20.45], [-7.18, 3.97, 21.71], [-9.88, 1.32, 21.89], [-10.23, 6.62, 21.89], [-7.25, 9.33, 22.11], [-8.71, 5.18, 23.47], [-5.94, 2.43, 23.35], [-8.7, 0.05, 23.43], [-5.69, 8.07, 23.3], [-10.47, 9.38, 24.5], [-6.97, 6.65, 24.67], [-8.0, 1.81, 24.84], [-10.07, 4.4, 25.79], [-0.11, 0.32, 26.19], [-8.74, 8.11, 25.5], [-0.39, 5.81, 26.54], [-9.01, 1.61, 27.06], [-9.04, 7.1, 27.77], [-6.92, 9.73, 26.31], [-7.8, 8.4, 43.13], [-6.99, 0.41, 43.08], [-3.81, 0.36, 42.53], [-2.98, 8.21, 42.48], [-9.97, 9.58, 41.95], [-0.61, 1.72, 41.64], [-5.57, 8.46, 41.55], [-8.56, 1.73, 40.88], [-5.8, 0.57, 40.68], [-1.61, 9.7, 40.63], [-3.27, 7.09, 39.85], [-10.62, 0.33, 39.72], [-7.88, 9.72, 39.56], [-10.79, 8.32, 38.99], [-4.37, 9.84, 38.65], [-6.54, 7.22, 38.36], [-1.93, 8.6, 37.96], [-1.14, 0.62, 37.81], [-9.52, 0.61, 37.19], [-8.71, 8.61, 37.04], [-4.1, 7.24, 36.61], [-6.28, 9.87, 36.34], [-11.37, 8.31, 36.01], [-2.81, 9.78, 35.53], [-0.06, 0.32, 35.25], [-7.35, 7.13, 35.14], [-9.04, 9.7, 34.41], [-4.83, 0.63, 34.29], [-2.09, 1.76, 34.02], [-5.01, 8.52, 33.54], [-10.11, 1.66, 33.21], [-0.8, 9.58, 32.93], [-7.66, 8.2, 32.55], [-6.89, 0.31, 32.26], [-3.82, 0.36, 31.69], [-3.0, 8.26, 31.63], [-9.81, 9.61, 31.21], [-0.5, 1.81, 30.89], [-5.65, 8.49, 30.51], [-8.49, 1.8, 29.89], [-5.83, 0.58, 29.59], [-1.47, 9.87, 29.98], [-3.09, 7.36, 28.95], [-10.59, 0.33, 28.89], [-8.09, 9.64, 28.54], [-11.3, 8.21, 28.18], [-4.66, 9.63, 27.41], [-6.54, 7.16, 27.35], [-7.8, 3.11, 43.13], [-6.99, 5.7, 43.08], [-3.81, 5.65, 42.53], [-2.98, 2.91, 42.48], [-9.97, 4.29, 41.95], [-0.61, 7.01, 41.64], [-5.57, 3.17, 41.55], [-8.56, 7.02, 40.88], [-5.8, 5.87, 40.68], [-1.61, 4.41, 40.63], [-3.27, 1.8, 39.85], [-10.62, 5.63, 39.72], [-7.88, 4.43, 39.56], [-10.79, 3.03, 38.99], [-4.37, 4.55, 38.65], [-6.54, 1.92, 38.36], [-1.93, 3.31, 37.96], [-1.14, 5.91, 37.81], [-9.52, 5.91, 37.19], [-8.71, 3.31, 37.04], [-4.1, 1.95, 36.61], [-6.28, 4.58, 36.34], [-11.37, 3.01, 36.01], [-2.81, 4.48, 35.53], [-0.06, 5.61, 35.25], [-7.35, 1.83, 35.14], [-9.04, 4.41, 34.41], [-4.83, 5.92, 34.29], [-2.09, 7.05, 34.02], [-5.01, 3.23, 33.54], [-10.11, 6.95, 33.21], [-0.8, 4.28, 32.93], [-7.65, 2.89, 32.46], [-6.83, 5.6, 32.39], [-3.81, 5.65, 31.65], [-3.0, 2.95, 31.51], [-9.78, 4.23, 31.18], [-0.52, 7.03, 31.01], [-5.63, 3.17, 30.4], [-8.57, 7.01, 30.26], [-5.94, 5.87, 29.76], [-1.62, 4.57, 29.73], [-3.13, 1.72, 28.88], [-10.61, 5.6, 29.07], [-8.14, 4.46, 28.12], [-11.04, 3.12, 27.88], [-4.51, 4.58, 27.74], [-6.29, 1.8, 27.08]], "largest_force_eV_per_A": 0.043}, "notes_on_the_results": {"known_limit": "Against measurements of liquid metals on crystals with a gap, this method's works of separation did worse than predicting no change. They are those of ideal, clean faces, and can be many times the measured ones, above all on diamond, SiC and nitrides. Our DFT code often warns that a k-mesh, which is shifted off Γ, lacks the crystal's symmetry. For 107 bulk crystals with that warning, the HSE06 gaps were within 0.1 eV of VASP's. Its effect on the slabs is untested. ", "warnings": ["Alone, the slab of MgGeP₂ has states deep in its gap, as a face that isn't fully reconstructed does. Its bare levels, the dipole and the work may therefore be far from a real surface's, and so may the line-up where the crystals hardly bond.", "The joined cell has rearranged, moving an atom of Mg in MgGeP₂ by 2.7 Å, and another search could end elsewhere.", "The crystals have begun to react or mix, and the values include that. These atoms have lost at least half of their shortest bonds to their own crystal, and are bonded to the other: 2 Ge of MgGeP₂ (from P to Zr), 2 P of MgGeP₂ (from Ge to Zr), 1 P of MgGeP₂ (from Ge to Si) and 1 P of MgGeP₂ (from Mg to Zr).", "Alone, the slab of MgGeP₂ has rearranged, moving an atom of P by 1.8 Å. Its bare levels are that slab's, and the work is measured against it."]}, "run_times": ["structure search with the learned potential PET-MAD and D3 (208 atoms): 1,283 s on 16 vCPUs (AMD EPYC).", "r²SCAN+rVV10 potentials and edges of a bulk crystal in our DFT code (8 atoms): 5 s on 16 vCPUs (AMD EPYC).", "HSE06 band edges of a bulk crystal in our DFT code (8 atoms): 10 s on 16 vCPUs (AMD EPYC).", "r²SCAN+rVV10 relaxation of a slab in our DFT code, 7 runs (96 to 208 atoms): 87 to 674 s each on 16 vCPUs (AMD EPYC).", "r²SCAN+rVV10 single point of a slab in our DFT code, 3 runs (208 atoms): 546 to 640 s each on 60 vCPUs (Intel Xeon).", "r²SCAN+rVV10 single point of a slab in our DFT code, 4 runs (96 to 112 atoms): 147 to 226 s each on 16 vCPUs (AMD EPYC, Intel Xeon)."]}